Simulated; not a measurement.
{"series": "Adsorption of ClF3 on the Cl-ended (100) faces of Si and Ge", "what_changes": "the share of Ge", "about": "These values are gathered from the members' own records, and the series may have further members that aren't given here. A pair of members is compared in the methods that have both. The methods disagree on it if two put it in opposite orders, each by more than any stated margin, and it's otherwise too close to tell if one is within that margin. Signs are counted likewise. A percentage is null where the mean size is within the margin. Agreement between methods doesn't show that they're right.", "quantities": [{"quantity": "adsorption energy, in eV", "methods_and_checks": ["Plane-wave PAW DFT, with one adsorbate in a periodic slab's cell. A learned potential proposed the poses, r²SCAN+rVV10 relaxed the best, and the other functionals took its lowest structure, which they relaxed again on metals and left as it was elsewhere, so another form may be lower in them. Each value is for the lowest structure found in which the adsorbate stays whole, counted from the clean slab and the free adsorbate, and is negative for binding. A member that reacted in every start, or in effect in its lowest structure, is missing. Reactions weren't searched for and no barrier was calculated, so a member with no remark on a lower product may be only metastable too. Members can also differ in their cell, as each one's coverage shows, and unlike surfaces in their slab's thickness and in how fully they're ended."], "members": [{"member": "Si(100)-(2×1), with one Cl on each dimer atom", "note": "0.8 per nm²; no bond to the surface; the search also met a lower product of a reaction, at -10.55 eV in r²SCAN+rVV10; its class is unchecked against measurements", "r²SCAN+rVV10": -0.24, "rev-vdW-DF2": -0.18, "RPBE-D3": -0.13, "HSE06-D3": -0.18, "ωB97M-V": -0.22}, {"member": "Si₀.₅Ge₀.₅(100)-(2×1), with one Cl on each dimer atom", "note": "0.8 per nm²; Cl partly bonded to the surface's Cl at 2.67 Å; the search also met a lower product of a reaction, at -10.65 eV in r²SCAN+rVV10; its class is unchecked against measurements", "r²SCAN+rVV10": -0.48, "rev-vdW-DF2": -0.46, "RPBE-D3": -0.2, "HSE06-D3": -0.23, "ωB97M-V": -0.32}, {"member": "Ge(100)-(2×1), with one Cl on each dimer atom", "note": "0.8 per nm²; Cl partly bonded to the surface's Cl at 2.71 Å; the search also met a lower product of a reaction, at -7.73 eV in r²SCAN+rVV10; its class is unchecked against measurements", "r²SCAN+rVV10": -0.51, "rev-vdW-DF2": -0.47, "RPBE-D3": -0.22, "HSE06-D3": -0.27, "ωB97M-V": -0.37}], "agreement": {"margin": 0.05, "all methods": {"on_each_member's_sign": {"agree": 3, "disagree": 0}, "on_each_pair's_order": {"agree": 1, "disagree": 0, "too_close_to_tell": 2}}, "rev-vdW-DF2 against r²SCAN+rVV10": {"on_each_member's_sign": {"agree": 3, "disagree": 0}, "on_each_pair's_order": {"agree": 2, "disagree": 0, "too_close_to_tell": 1}, "mean_difference": 0.04, "mean_absolute_difference_as_percent_of_the_mean_size": 9.8, "mean_absolute_difference_in_changes_between_members_as_percent_of_their_mean_size": 14.8}, "RPBE-D3 against r²SCAN+rVV10": {"on_each_member's_sign": {"agree": 3, "disagree": 0}, "on_each_pair's_order": {"agree": 2, "disagree": 0, "too_close_to_tell": 1}, "mean_difference": 0.227, "mean_absolute_difference_as_percent_of_the_mean_size": 55.3, "mean_absolute_difference_in_changes_between_members_as_percent_of_their_mean_size": 66.7}, "HSE06-D3 against r²SCAN+rVV10": {"on_each_member's_sign": {"agree": 3, "disagree": 0}, "on_each_pair's_order": {"agree": 1, "disagree": 0, "too_close_to_tell": 2}, "mean_difference": 0.183, "mean_absolute_difference_as_percent_of_the_mean_size": 44.7, "mean_absolute_difference_in_changes_between_members_as_percent_of_their_mean_size": 70.4}, "ωB97M-V against r²SCAN+rVV10": {"on_each_member's_sign": {"agree": 3, "disagree": 0}, "on_each_pair's_order": {"agree": 2, "disagree": 0, "too_close_to_tell": 1}, "mean_difference": 0.107, "mean_absolute_difference_as_percent_of_the_mean_size": 26.0, "mean_absolute_difference_in_changes_between_members_as_percent_of_their_mean_size": 51.9}}}]}